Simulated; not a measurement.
{"series": "Local modes of Ga_Al–H_i(+1) across hosts", "what_changes": "the host", "about": "These values are gathered from the members' own records, and the series may have further members that aren't given here. A pair of members is compared in the methods that have both. The methods disagree on it if two put it in opposite orders, each by more than any stated margin, and it's otherwise too close to tell if one is within that margin. Signs are counted likewise. A percentage is null where the mean size is within the margin. Agreement between methods doesn't show that they're right.", "quantities": [{"quantity": "the harmonic wavenumber of the highest local vibrational mode of the defect's light atoms and their neighbours, in cm⁻¹", "methods_and_checks": ["Plane-wave PAW DFT in VASP, by finite displacements, in cells of 64 to 224 sites. Each method relaxes the defect itself, on one fixed lattice. A mode counts as local only outside the host's phonon bands, so a defect with none may still vibrate faster than one whose mode lies in a gap between them. Another method's value is for the mode that is highest in r²SCAN, though it may not be that method's own highest. It's r²SCAN's value times their ratio, which may be from a smaller cell or fewer k-points. A small v is a vacancy. For modes of H, r²SCAN passed a check against 43 measured lines, mostly stretches, in Si, Ge, III–V and II–VI compounds and oxides. Taking the anharmonic fundamental where one is given, it was 3.3% off on average and 12% at worst, and its changes between defects in one host were 15% off, with the right sign in all 61 that were over 3%. Ten of those stretches have only a harmonic value, which was 5% too high on average. With the same anharmonic shifts, HSE06 was about 4% off (mostly too high), PBEsol 6% (mostly too low) and RPBE 3%."], "members": [{"member": "wurtzite AlN", "note": "In r²SCAN it lies 299% above the host's phonon bands. The light atom with the largest share is H (94%), which is nearest to N at 1.01 Å. Its form may be metastable in r²SCAN.", "r²SCAN": 3582.0, "HSE06": 3654.0, "PBEsol": 3474.0, "RPBE": 3532.0}, {"member": "α-Al₂O₃", "note": "In r²SCAN it lies 264% above the host's phonon bands. The light atom with the largest share is H (94%), which is nearest to O at 0.99 Å.", "r²SCAN": 3191.0, "HSE06": 3282.0, "PBEsol": 2902.0, "RPBE": 3079.0}, {"member": "θ-Al₂O₃", "note": "In r²SCAN it lies 86% above the host's phonon bands. The light atom with the largest share is H (88%), which is nearest to O at 1.09 Å and O at 1.34 Å.", "r²SCAN": 1774.0, "HSE06": 1901.0, "PBEsol": 1419.0, "RPBE": 1773.0}], "agreement": {"margin": 10.0, "all methods": {"on_each_member's_sign": {"agree": 3, "disagree": 0}, "on_each_pair's_order": {"agree": 3, "disagree": 0}}, "HSE06 against r²SCAN": {"on_each_member's_sign": {"agree": 3, "disagree": 0}, "on_each_pair's_order": {"agree": 3, "disagree": 0}, "mean_difference": 96.7, "mean_absolute_difference_as_percent_of_the_mean_size": 3.4, "mean_absolute_difference_in_changes_between_members_as_percent_of_their_mean_size": 3.0}, "PBEsol against r²SCAN": {"on_each_member's_sign": {"agree": 3, "disagree": 0}, "on_each_pair's_order": {"agree": 3, "disagree": 0}, "mean_difference": -251.0, "mean_absolute_difference_as_percent_of_the_mean_size": 8.8, "mean_absolute_difference_in_changes_between_members_as_percent_of_their_mean_size": 13.7}, "RPBE against r²SCAN": {"on_each_member's_sign": {"agree": 3, "disagree": 0}, "on_each_pair's_order": {"agree": 3, "disagree": 0}, "mean_difference": -54.3, "mean_absolute_difference_as_percent_of_the_mean_size": 1.9, "mean_absolute_difference_in_changes_between_members_as_percent_of_their_mean_size": 6.1}}}]}